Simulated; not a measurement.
{"formula": "LaPd4Au", "space_group": "Cmmm", "property": "plasma frequency and Fermi velocity", "method": {"name": "r²SCAN", "program": "The DFT code and BoltzTraP2 26.3.1", "known_error": "In our tests on 28 metals, its plasma frequencies missed the measured ones by 13% in the median and were mostly too high, most of all in the magnets Fe and FeSn, at 1.7 and 2.6 times the measured."}, "notes": ["BoltzTraP2 interpolated the bands from 2031 irreducible k-points. The sums over the Fermi surface are at 300 K, without spin–orbit coupling. The plasma frequency is Drude's, unscreened. All electrons are taken to have one mean free path λ, which isn't calculated. Correlations that make electrons heavier are left out."], "values": {"plasma_frequency_eV": 3.98, "rms_fermi_velocity_1e5_m_per_s": 4.81, "resistivity_times_mean_free_path_1e-16_ohm_m2": 17.0, "lowest_plasma_frequency_eV": 3.72, "highest_plasma_frequency_eV": 4.33, "resistivity_times_mean_free_path_along_best_axis_1e-16_ohm_m2": 14.5, "resistivity_times_mean_free_path_along_worst_axis_1e-16_ohm_m2": 20.7}, "structure": {"cell": {"a": 5.357, "b": 9.382, "c": 4.519}, "sites": [["La", "2a", 0, 0, 0], ["Pd", "4f", 0.25, 0.25, 0.5], ["Pd", "4i", 0, 0.3272, 0], ["Au", "2c", 0.5, 0, 0.5]], "relaxed_in": "r²SCAN", "starting_structure": "a guess, made by putting other elements into another crystal's structure, and relaxing or resizing it with learned potentials"}, "ground_state": {"method": "r²SCAN", "program": "dft", "energy_above_hull_meV_per_atom": 0, "magnetic_order": "none"}, "notes_on_the_results": {"notes": ["The plasma frequency is 4.33 eV along c, 3.87 along a and 3.72 along b, with a root mean square of 3.98. On their own k-mesh, these sums have 0.49 states per eV and atom at the Fermi level.", "The resistivity times λ is 14.5 × 10⁻¹⁶ Ω m² along c, 16.9 along a and 20.7 along b, with a harmonic mean of 17.0.", "The remaining notes are on the crystal's structure and ground state.", "An estimate puts this formula's other structure higher. It rests on a stored DFT result in the DFT code's r²SCAN+rVV10, shifted by a fit to the scale of the DFT code's r²SCAN. Only the shift depends on a structure that a learned potential relaxed."]}, "run_times": {"this_property": ["r²SCAN single point with band energies (6 atoms, 360 k-points, bands at 120 k-points): 16 s on 4 vCPUs (AMD EPYC).", "r²SCAN single point with band energies, 7 runs (6 atoms, 360 k-points): from 9 s (bands at 320 k-points) to 18 s (bands at 806 k-points) on 16 vCPUs (AMD EPYC), summing to 93 s.", "BoltzTraP2, band interpolation and Boltzmann transport, 4 runs (6 atoms): from 7 s (5 bands, 120 irreducible k-points) to 23 s (6 bands, 2,031 irreducible k-points) on 4 vCPUs (Intel Xeon), summing to 48 s.", "Together these used 29 vCPU-minutes."]}}